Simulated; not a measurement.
{"formula": "Ta3CSb", "space_group": "Cmcm", "property": "orbital make-up of the electronic states", "method": {"name": "r²SCAN, with Löwdin's projections of the states", "program": "our DFT code", "known_error": "In our tests on 61 crystals, our DFT code and VASP agreed within 0.05 eV on a centre and 1 point on a share nine times in ten, but another choice of orbitals often changes a share by 10 to 60% of itself, and typically moves a centre by 0.1 eV, or by 0.3 for an early metal's d and 0.7 for a metal's p."}, "notes": ["Our DFT code projects the states on free atoms' orbitals, made orthogonal by Löwdin's method, and our own script averages over energy, so counts and shares are approximate.", "A shell's centre is the mean energy of the middle 80% of its filled states, over all its element's atoms, and its marks are the means around their 10% and 90% points. Its count includes its share of the bonds, so a formally empty shell has one too.", "Energies are from the Fermi level, and states are counted down to −17 eV. A shell may have gaps between its marks, so its centre is a mean and needn't be a level. Weight in a distant band can pull a mark far out, and the centre too.", "Densities of states are of both spins, and are converged to about 5%, except beside narrow peaks and in dips. Those at the Fermi level are averaged over about 0.1 eV, so beside a steep edge they take in its tail.", "The rest of the states lies in shells that aren't named, such as most elements' outer s, or in no orbital, as between the atoms. Most metals' empty p shells aren't projected on, so their neighbours' counts and shares take in part of that weight.", "These states are calculated without spin–orbit coupling, which would split Sb 5p and Ta 5d."], "values": {"filled_shells": {"Ta 5d": {"electrons_per_atom": 4.1, "centre_eV": -3.23, "lower_mark_eV": -7.9, "upper_mark_eV": -0.7}, "C 2p": {"electrons_per_atom": 3.3, "centre_eV": -5.12, "lower_mark_eV": -7.0, "upper_mark_eV": -3.3}, "Sb 5s": {"electrons_per_atom": 1.5, "centre_eV": -11.13, "lower_mark_eV": -12.2, "upper_mark_eV": -6.8}, "Sb 5p": {"electrons_per_atom": 3.5, "centre_eV": -4.72, "lower_mark_eV": -7.0, "upper_mark_eV": -2.0}}, "states_at_the_fermi_level_per_eV_per_atom": 0.42, "mean_states_per_eV_per_atom_in_ranges_from_the_fermi_level": {"−1.5 to 0 eV": 0.44, "−0.3 to 0 eV": 0.37, "0 to 0.3 eV": 0.49, "0 to 1.5 eV": 0.59}, "shares_at_the_fermi_level_percent": {"Ta 5d": 83, "Sb 5p": 4, "C 2p": 4, "Sb 5s": 1, "the rest": 8}, "states_at_the_fermi_level_per_eV_per_atom_of_its_element": {"Ta 5d": 0.58, "C 2p": 0.079, "Sb 5s": 0.024, "Sb 5p": 0.094}}, "structure": {"cell": {"a": 3.38, "b": 11.515, "c": 8.327}, "sites": [["Ta", "4c", 0, 0.0368, 0.25], ["Ta", "8f", 0, 0.3811, 0.0523], ["C", "4a", 0, 0, 0], ["Sb", "4c", 0, 0.7374, 0.25]], "relaxed_in": "r²SCAN", "starting_structure": "a guess, made by putting other elements into a structure that a learned potential had relaxed, and scaling its cell"}, "ground_state": {"method": "r²SCAN", "program": "our DFT code", "energy_above_hull_meV_per_atom": 192, "magnetic_order": "none"}, "notes_on_the_results": {"notes": ["Within 1.5 eV of the Fermi level the density of states, per eV and atom and averaged over about 0.1 eV, is highest (0.73) at +0.80 eV. Within 1.5 eV of the Fermi level it is lowest (0.35) at −0.20 eV."]}, "run_times": {"this_property": ["Our DFT code, r²SCAN single point with density of states (10 atoms, 605 k-points, 3,200-point k-mesh for the density of states): 31 s on 16 vCPUs (AMD EPYC)."]}}